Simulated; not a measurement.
{"formula": "K3LaBi2O6", "space_group": "P-3m1", "property": "orbital make-up of the electronic states", "method": {"name": "r²SCAN, with Löwdin's projections of the states", "program": "our DFT code", "known_error": "In our tests on 61 crystals, our DFT code and VASP agreed within 0.05 eV on a centre and 1 point on a share nine times in ten, but another choice of orbitals often changes a share by 10 to 60% of itself, and typically moves a centre by 0.1 eV, or by 0.3 for an early metal's d and 0.7 for a metal's p."}, "notes": ["Our DFT code projects the states on free atoms' orbitals, made orthogonal by Löwdin's method, and our own script averages over energy, so counts and shares are approximate.", "A shell's centre is the mean energy of the middle 80% of its filled states, over all its element's atoms, and its marks are the means around their 10% and 90% points. Its count includes its share of the bonds, so a formally empty shell has one too.", "What a shell has below the lowest energy that is counted, as in the 2s bands of N, O and F, is left out, so its count can be short.", "Energies are from the valence-band top, and states are counted down to −12 eV, or −17 for K 3p and Bi 6s. A shell may have gaps between its marks, so its centre is a mean and needn't be a level. Weight in a distant band can pull a mark far out, and the centre too.", "The shares of the highest filled and the lowest empty state are means over any states that are degenerate with them. Those within 0.3 eV can differ, since a flatter band nearby can outweigh that state.", "The rest of the states lies in shells that aren't named, such as most elements' outer s, or in no orbital, as between the atoms. Most metals' empty p shells aren't projected on, so their neighbours' counts and shares take in part of that weight.", "The d shell of La is wide enough to take in part of the neighbours' states, so its weight in the filled states can be too high.", "The f shell of La is empty in the free atom, so its count is mixed in from other states, and its weight in the filled states depends much on the projection.", "These states are calculated without spin–orbit coupling, which would split Bi 6p."], "structure": {"cell": {"a": 6.328, "c": 7.131}, "sites": [["K", "1a", 0, 0, 0], ["K", "2d", "1/3", "2/3", 0.3774], ["La", "1b", 0, 0, 0.5], ["Bi", "2d", "1/3", "2/3", 0.851], ["O", "6i", 0.1737, 0.8263, 0.703]], "relaxed_in": "r²SCAN", "starting_structure": "a guess, made by putting other elements into another crystal's structure, and relaxing or resizing it with learned potentials"}, "values": {"filled_shells": {"K 3p": {"electrons_per_atom": 6.0, "centre_eV": -12.19, "lower_mark_eV": -12.3, "upper_mark_eV": -12.0}, "La 5d": {"electrons_per_atom": 1.3, "centre_eV": -1.82, "lower_mark_eV": -3.5, "upper_mark_eV": -0.7}, "La 4f": {"electrons_per_atom": 0.3, "centre_eV": -1.02, "lower_mark_eV": -2.5, "upper_mark_eV": -0.2}, "Bi 6s": {"electrons_per_atom": 1.5, "centre_eV": -7.99, "lower_mark_eV": -9.2, "upper_mark_eV": -3.1}, "Bi 6p": {"electrons_per_atom": 1.7, "centre_eV": -2.4, "lower_mark_eV": -3.4, "upper_mark_eV": -0.8}, "O 2p": {"electrons_per_atom": 5.0, "centre_eV": -1.19, "lower_mark_eV": -2.8, "upper_mark_eV": -0.3}}, "shares_within_0.3_eV_of_the_valence_band_top_percent": {"O 2p": 84, "Bi 6p": 5, "Bi 6s": 4, "La 4f": 1, "La 5d": 1, "the rest": 5}, "shares_within_0.3_eV_of_the_conduction_band_bottom_percent": {"Bi 6p": 48, "O 2p": 21, "La 5d": 2, "La 4f": 2, "the rest": 26}, "shares_of_the_highest_filled_state_percent": {"O 2p": 77, "Bi 6p": 10, "Bi 6s": 6, "La 4f": 1, "the rest": 6}, "shares_of_the_lowest_empty_state_percent": {"Bi 6p": 46, "O 2p": 19, "La 5d": 2, "La 4f": 1, "the rest": 32}}, "ground_state": {"method": "r²SCAN", "program": "our DFT code", "energy_above_hull_meV_per_atom": 0, "magnetic_order": "none"}, "notes_on_the_results": {"notes": ["The highest energy at which K 3p holds most of the states is −11.87 eV, and the next band begins 3.25 eV above that.", "The remaining notes are on the crystal's structure and ground state.", "Without spin–orbit coupling, a wide gap in r²SCAN of an oxide of Bi is typically within about 10% of the measured edge of absorption."]}, "run_times": {"this_property": ["Our DFT code, r²SCAN single point with density of states (12 atoms, 100 k-points, 800-point k-mesh for the density of states): 23 s on 16 vCPUs (Intel Xeon)."]}}